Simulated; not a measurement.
{"material": "Pnma YF₃(010) on P4/nmm BaHfN₂(001)", "family": "junctions of semiconductors and insulators", "design": {"substrate": "BaHfN2", "film": "YF3", "fit": 1}, "method": "One abrupt interface between two stoichiometric slabs in vacuum, at 0 K, with the film strained to the substrate. Indices are on the axes of each space group's standard setting. Each crystal was relaxed beforehand in r²SCAN+rVV10 in VASP. The learned potential PET-MAD ranked its faces and endings, and with D3 chose the arrangement, and but for magnetic metals and some other magnets set the film's thinning and inner displacements and each slab's far face, which DFT holds as they are. r²SCAN+rVV10 in our DFT code (PAW, 480 eV, dipole correction) relaxed up to 6 Å on each side of the interface, and the same atoms of each slab alone, for up to three pairs of endings. The values are those of the pair with the highest work of separation less the cost of its two cuts, which is the potential's less what the bare slabs gain in DFT. Band edges are those of the unstrained bulk crystals in HSE06, plus any spin–orbit shift from r²SCAN in VASP, lined up by the atoms' potentials in each slab's middle, and followed to the interface along any field there.", "check_against_measurements": {"summary": "The valence offsets were compared with published measurements on 103 pairs, whatever face was measured, and the conduction offsets on 40, many of them derived from measured gaps. They were 0.91 and 0.93 eV off (root mean square). Half of the valence offsets were within 0.38 eV, but 19 missed by over 1 eV, and the worst by 3.9 eV. Sorted afterwards, those with a face that is said to be made neutral by a partly filled plane, or with a warning of a field, did no better than predicting no change, and those with a gap of over 6 eV were about 1.2 eV off. The work and the dipole are unchecked. About a fifth of the library was added after this comparison: most of its magnets, ordered alloys and semimetals, every crystal of over 24 atoms, and those with Pr, Nd or a noble gas.", "properties": {"valence offset": {"bar": "missed, with a mean error in a change of 0.92 eV, against a bar of 0.35 and 1.76 for predicting no change", "least_change_taken_as_resolved": "0.95 eV"}, "conduction offset": {"bar": "missed, with a mean error in a change of 0.70 eV, against a bar of 0.35 and 1.42 for predicting no change", "least_change_taken_as_resolved": "0.95 eV"}}}, "warnings": ["Nothing tests how far the two crystals would react in time, or whether this interface could be grown. Other faces, endings or oxygen contents can give very different values."], "substrate": {"formula": "BaHfN2", "space_group": "P4/nmm", "lattice_lengths_A": [4.123, 4.123, 8.356], "face": "(001)", "cells_in_the_ending": 1, "outer_planes_before_relaxing": "BaN, Hf at 2.2 Å, N₂ at 2.9 Å", "on_the_relaxed_bare_face": "each element's outermost atom lies at a depth of 0.0 Å for Ba, 0.3 Å for N and 2.3 Å for Hf", "hse06_gap_eV": 2.14, "r2scan_rvv10_gap_without_spin_orbit_coupling_eV": 1.6, "spin_orbit_coupling_included": true, "bare_ionisation_energy_eV": 2.52, "bare_electron_affinity_eV": 0.37}, "film": {"formula": "YF3", "space_group": "Pnma", "lattice_lengths_A": [6.37, 6.835, 4.34], "face": "(010)", "cells_in_the_ending": 1, "outer_planes_before_relaxing": "F₂, Y₂F₂ at 1.3 Å, F₂ at 2.6 Å", "on_the_relaxed_bare_face": "each element's outermost atom lies at a depth of 0.0 Å for F and 1.3 Å for Y", "note": "The lattice lengths are the unstrained crystal's, and the bare levels the strained film's.", "hse06_gap_eV": 10.31, "r2scan_rvv10_gap_without_spin_orbit_coupling_eV": 8.72, "spin_orbit_coupling_included": true, "bare_ionisation_energy_eV": 10.96, "bare_electron_affinity_eV": 0.65}, "fit": "2 cells of YF₃(010) on 3 of BaHfN₂(001), with [001] along [100], in 51.0 Å² and 168 atoms; the film is strained by −2.9% and −5.0% in the plane and +2.9% along its normal", "values": {"valence_offset_eV": -8.18, "conduction_offset_eV": -0.01, "work_of_separation_J_per_m2": 0.39, "shortest_distance_across_A": 2.8, "interface_dipole_eV": 0.27, "alignment": "between types I and II, as the two conduction edges are nearly level"}, "standard_errors": {}, "definitions": {"valence_offset_eV": "The film's valence edge less the substrate's.", "conduction_offset_eV": "The film's conduction edge less the substrate's.", "work_of_separation_J_per_m2": "The energy to part the interface into two relaxed slabs, with the film still strained.", "shortest_distance_across_A": "The shortest distance between an atom of the substrate and one of the film.", "interface_dipole_eV": "How far joining raises the film's levels against the substrate's, from where a common vacuum level puts them."}, "search": ["the learned potential PET-MAD, with D3's dispersion, relaxed 32 placings, and has a work of separation of 0.81 J/m² for this one", "BaHfN₂ ends, before relaxing and in one cell of its face, in BaN, Hf at 2.2 Å, N₂ at 2.9 Å", "YF₃ ends, before relaxing and in one cell of its face, in F₂, Y₂F₂ at 1.3 Å, F₂ at 2.6 Å"], "other_endings": [], "bonding": "shortest distance across 2.80 Å (F–Ba, the film's atom first); contacts within 1.17 times their covalent radii and 0.7 Å of both atoms' shortest: F–Ba 5.9 per nm² at 2.80–2.93 Å", "structure": {"cell_A": [[4.123, 0.0, 0.0], [0.0, 12.368, 0.0], [0.0, 0.0, 60.48]], "symbols": "Ba N Hf N N Hf N Ba Ba N Hf N N Hf N Ba Ba N Hf N N Hf N Ba Ba N Hf N N Hf N Ba Ba N Hf N N Hf N Ba Ba N Hf N N Hf N Ba Ba N Hf N N Hf N Ba Ba N Hf N N Hf N Ba Ba N Hf N N Hf N Ba F F Y Y F F F F F F Y Y F F F F F F Y Y F F F F F F Y Y F F F F F F Y Y F F F F F F Y Y F F F F F F Y Y F F F F F F Y Y F F F F F F Y Y F F F F F F Y Y F F F F F F Y Y F F F F F F Y Y F F F F", "substrate_atoms": 72, "positions_from_the_learned_potential_A": [[0.0, 2.06, 7.35], [2.05, 12.36, 7.7], [2.06, 12.37, 9.66], [0.0, 12.37, 10.38], [2.06, 2.06, 10.39], [0.0, 2.06, 11.1], [0.0, 2.06, 13.07], [2.06, 0.0, 13.29], [0.0, 2.06, 15.82], [2.06, 0.0, 16.04], [2.06, 0.0, 18.02], [0.0, 0.0, 18.73], [2.06, 2.06, 18.73], [0.0, 2.06, 19.45], [0.0, 2.06, 21.43], [2.06, 0.0, 21.65], [0.0, 2.06, 24.18], [2.06, 0.0, 24.4], [2.06, 0.0, 26.38], [4.12, 12.37, 27.08], [2.06, 2.06, 27.06], [4.12, 2.07, 27.8], [4.11, 2.07, 29.75], [2.1, 0.02, 30.15], [0.0, 6.18, 7.35], [2.05, 4.12, 7.7], [2.06, 4.12, 9.66], [0.0, 4.12, 10.38], [2.06, 6.18, 10.39], [0.0, 6.18, 11.1], [0.0, 6.18, 13.07], [2.06, 4.12, 13.29], [0.0, 6.18, 15.82], [2.06, 4.12, 16.04], [2.06, 4.12, 18.02], [0.0, 4.12, 18.73], [2.06, 6.18, 18.73], [0.0, 6.18, 19.45], [0.0, 6.18, 21.43], [2.06, 4.12, 21.65], [0.0, 6.18, 24.18], [2.06, 4.12, 24.4], [2.07, 4.13, 26.38], [0.01, 4.13, 27.06], [2.07, 6.19, 27.07], [0.01, 6.19, 27.81], [0.06, 6.19, 29.76], [1.94, 4.15, 30.25], [0.0, 10.3, 7.35], [2.05, 8.24, 7.7], [2.06, 8.24, 9.66], [0.0, 8.24, 10.38], [2.06, 10.3, 10.39], [0.0, 10.31, 11.1], [0.0, 10.31, 13.07], [2.06, 8.25, 13.29], [0.0, 10.31, 15.82], [2.06, 8.25, 16.04], [2.06, 8.25, 18.02], [0.0, 8.25, 18.73], [2.06, 10.31, 18.73], [0.0, 10.31, 19.45], [0.0, 10.31, 21.43], [2.06, 8.25, 21.65], [0.0, 10.31, 24.18], [2.06, 8.25, 24.4], [2.06, 8.25, 26.38], [0.0, 8.25, 27.07], [2.06, 10.31, 27.08], [4.12, 10.3, 27.82], [4.08, 10.32, 29.78], [2.13, 8.25, 30.25], [3.58, 10.35, 53.13], [0.57, 1.07, 53.13], [0.73, 9.05, 51.83], [3.41, 12.14, 51.82], [1.41, 11.23, 51.84], [2.73, 1.95, 51.84], [0.57, 1.03, 50.5], [3.57, 10.31, 50.5], [1.49, 9.28, 49.6], [2.66, 0.01, 49.6], [1.3, 1.25, 48.3], [2.85, 10.53, 48.3], [0.72, 11.45, 48.29], [3.43, 8.36, 48.29], [2.65, 0.01, 46.99], [1.49, 9.29, 46.99], [3.55, 10.31, 46.07], [0.59, 1.04, 46.07], [0.79, 9.07, 44.77], [3.36, 12.16, 44.77], [1.37, 11.24, 44.77], [2.78, 1.96, 44.77], [0.59, 1.04, 43.47], [3.55, 10.31, 43.47], [1.49, 9.29, 42.56], [2.65, 0.01, 42.56], [1.3, 1.25, 41.26], [2.85, 10.53, 41.26], [0.72, 11.45, 41.26], [3.43, 8.36, 41.26], [2.65, 0.01, 39.96], [1.49, 9.29, 39.96], [3.55, 10.31, 39.04], [0.59, 1.04, 39.04], [0.8, 9.09, 37.79], [3.35, 12.17, 37.78], [1.35, 11.25, 37.7], [2.79, 1.97, 37.7], [0.61, 1.03, 36.41], [3.55, 10.32, 36.4], [1.48, 9.32, 35.47], [2.67, 0.01, 35.46], [1.34, 1.27, 34.25], [2.81, 10.53, 34.21], [0.68, 11.45, 34.07], [3.48, 8.35, 34.15], [2.58, 12.36, 32.83], [1.58, 9.17, 32.83], [3.58, 4.16, 53.13], [0.57, 7.25, 53.13], [0.73, 2.87, 51.83], [3.41, 5.96, 51.82], [1.41, 5.05, 51.84], [2.73, 8.14, 51.84], [0.57, 7.22, 50.5], [3.57, 4.13, 50.5], [1.49, 3.1, 49.6], [2.66, 6.19, 49.6], [1.3, 7.44, 48.3], [2.85, 4.34, 48.3], [0.72, 5.27, 48.29], [3.43, 2.17, 48.29], [2.65, 6.19, 46.99], [1.49, 3.1, 46.99], [3.55, 4.13, 46.07], [0.59, 7.22, 46.07], [0.79, 2.89, 44.77], [3.36, 5.98, 44.77], [1.37, 5.05, 44.77], [2.78, 8.15, 44.77], [0.59, 7.22, 43.47], [3.55, 4.13, 43.47], [1.49, 3.1, 42.56], [2.65, 6.19, 42.56], [1.3, 7.43, 41.26], [2.85, 4.34, 41.26], [0.72, 5.27, 41.26], [3.43, 2.18, 41.26], [2.65, 6.19, 39.96], [1.49, 3.1, 39.96], [3.55, 4.13, 39.04], [0.59, 7.22, 39.04], [0.8, 2.89, 37.8], [3.35, 5.99, 37.8], [1.35, 5.07, 37.7], [2.8, 8.17, 37.7], [0.62, 7.23, 36.43], [3.53, 4.13, 36.43], [1.47, 3.11, 35.5], [2.68, 6.21, 35.52], [1.34, 7.43, 34.29], [2.81, 4.36, 34.29], [0.68, 5.27, 34.18], [3.46, 2.19, 34.14], [2.56, 6.13, 32.86], [1.58, 3.11, 32.86]], "relaxed_positions_A": [[0.0, 2.06, 7.35], [2.05, 12.36, 7.7], [2.06, 12.37, 9.66], [0.0, 12.37, 10.38], [2.06, 2.06, 10.39], [0.0, 2.06, 11.1], [0.0, 2.06, 13.07], [2.06, 0.0, 13.29], [0.0, 2.06, 15.82], [2.06, 0.0, 16.04], [2.06, 0.0, 18.02], [0.0, 0.0, 18.73], [2.06, 2.06, 18.73], [0.0, 2.06, 19.45], [0.0, 2.06, 21.43], [2.06, 0.0, 21.65], [0.0, 2.06, 24.18], [2.06, 0.0, 24.4], [2.06, -0.0, 26.37], [4.12, 12.37, 27.1], [2.06, 2.06, 27.09], [4.12, 2.07, 27.81], [4.13, 2.06, 29.78], [2.13, -0.0, 30.0], [0.0, 6.18, 7.35], [2.05, 4.12, 7.7], [2.06, 4.12, 9.66], [0.0, 4.12, 10.38], [2.06, 6.18, 10.39], [0.0, 6.18, 11.1], [0.0, 6.18, 13.07], [2.06, 4.12, 13.29], [0.0, 6.18, 15.82], [2.06, 4.12, 16.04], [2.06, 4.12, 18.02], [0.0, 4.12, 18.73], [2.06, 6.18, 18.73], [0.0, 6.18, 19.45], [0.0, 6.18, 21.43], [2.06, 4.12, 21.65], [0.0, 6.18, 24.18], [2.06, 4.12, 24.4], [2.07, 4.12, 26.37], [0.01, 4.12, 27.09], [2.06, 6.18, 27.09], [0.01, 6.18, 27.81], [0.04, 6.19, 29.77], [1.95, 4.12, 30.09], [0.0, 10.3, 7.35], [2.05, 8.24, 7.7], [2.06, 8.24, 9.66], [0.0, 8.24, 10.38], [2.06, 10.3, 10.39], [0.0, 10.31, 11.1], [0.0, 10.31, 13.07], [2.06, 8.25, 13.29], [0.0, 10.31, 15.82], [2.06, 8.25, 16.04], [2.06, 8.25, 18.02], [0.0, 8.25, 18.73], [2.06, 10.31, 18.73], [0.0, 10.31, 19.45], [0.0, 10.31, 21.43], [2.06, 8.25, 21.65], [0.0, 10.31, 24.18], [2.06, 8.25, 24.4], [2.06, 8.24, 26.37], [0.0, 8.25, 27.08], [2.06, 10.31, 27.1], [4.12, 10.3, 27.81], [4.08, 10.3, 29.78], [2.1, 8.24, 30.07], [3.57, 10.35, 53.02], [0.56, 1.07, 53.02], [0.72, 9.06, 51.72], [3.41, 12.15, 51.72], [1.4, 11.24, 51.74], [2.73, 1.96, 51.73], [0.57, 1.04, 50.39], [3.57, 10.32, 50.39], [1.48, 9.29, 49.49], [2.65, 0.02, 49.49], [1.29, 1.26, 48.19], [2.84, 10.53, 48.19], [0.72, 11.46, 48.18], [3.42, 8.36, 48.18], [2.65, 0.01, 46.88], [1.49, 9.29, 46.88], [3.55, 10.32, 45.96], [0.59, 1.04, 45.96], [0.78, 9.08, 44.66], [3.35, 12.17, 44.66], [1.36, 11.24, 44.66], [2.77, 1.97, 44.66], [0.58, 1.04, 43.36], [3.55, 10.32, 43.36], [1.49, 9.29, 42.45], [2.65, 0.02, 42.45], [1.29, 1.26, 41.15], [2.84, 10.53, 41.15], [0.71, 11.46, 41.15], [3.42, 8.37, 41.15], [2.65, 0.01, 39.85], [1.49, 9.29, 39.85], [3.55, 10.32, 38.93], [0.59, 1.04, 38.93], [0.78, 9.08, 37.62], [3.35, 12.16, 37.61], [1.36, 11.25, 37.63], [2.77, 1.96, 37.63], [0.58, 1.03, 36.31], [3.55, 10.33, 36.31], [1.51, 9.31, 35.4], [2.62, 0.01, 35.38], [1.33, 1.29, 34.07], [2.79, 10.54, 34.04], [0.66, 11.46, 34.03], [3.47, 8.37, 34.1], [2.59, 12.38, 32.76], [1.55, 9.18, 32.77], [3.57, 4.17, 53.02], [0.56, 7.26, 53.02], [0.72, 2.87, 51.72], [3.41, 5.96, 51.72], [1.4, 5.05, 51.74], [2.73, 8.14, 51.73], [0.57, 7.22, 50.39], [3.57, 4.13, 50.39], [1.48, 3.11, 49.49], [2.65, 6.2, 49.49], [1.29, 7.44, 48.19], [2.84, 4.35, 48.19], [0.72, 5.27, 48.18], [3.42, 2.18, 48.18], [2.65, 6.2, 46.88], [1.49, 3.11, 46.88], [3.55, 4.13, 45.96], [0.59, 7.23, 45.96], [0.78, 2.89, 44.66], [3.35, 5.99, 44.66], [1.36, 5.06, 44.66], [2.77, 8.15, 44.66], [0.58, 7.23, 43.36], [3.55, 4.14, 43.36], [1.49, 3.11, 42.45], [2.65, 6.2, 42.45], [1.29, 7.44, 41.15], [2.84, 4.35, 41.15], [0.71, 5.27, 41.15], [3.42, 2.18, 41.15], [2.65, 6.2, 39.85], [1.49, 3.11, 39.85], [3.55, 4.13, 38.93], [0.59, 7.23, 38.93], [0.78, 2.88, 37.64], [3.36, 5.99, 37.65], [1.36, 5.06, 37.64], [2.78, 8.16, 37.64], [0.6, 7.24, 36.34], [3.53, 4.13, 36.35], [1.49, 3.1, 35.44], [2.65, 6.22, 35.47], [1.34, 7.44, 34.14], [2.8, 4.38, 34.17], [0.67, 5.28, 34.18], [3.45, 2.19, 34.1], [2.58, 6.14, 32.85], [1.54, 3.16, 32.83]], "largest_force_eV_per_A": 0.062}, "notes_on_the_results": {"warnings": ["In the slab of YF₃, the elements' potentials have shifted from the bulk's by amounts that differ by 0.43 eV, and their mean places its edges."]}, "run_times": ["structure search with the learned potential PET-MAD and D3 (168 atoms): 224 s on 16 vCPUs (Intel Xeon).", "r²SCAN+rVV10 potentials and edges of a bulk crystal in our DFT code, 2 runs (8 to 16 atoms): 5 to 6 s each on 16 vCPUs (AMD EPYC).", "HSE06 band edges of a bulk crystal in our DFT code, 2 runs (8 to 16 atoms): 8 to 9 s each on 16 vCPUs (Intel Xeon).", "r²SCAN+rVV10 relaxation of a slab in our DFT code, 3 runs (72 to 168 atoms): 77 to 1,071 s each on 16 vCPUs (Intel Xeon).", "r²SCAN+rVV10 single point of a slab in our DFT code, 3 runs (72 to 168 atoms): 75 to 491 s each on 16 vCPUs (Intel Xeon)."]}